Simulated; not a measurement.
{"property": "energy of slip along a plane", "host": "TiSi2", "host_structure": "C40", "slip": "slip by 1/3[1 1 -2 0] on (0 0 0 1)", "series": ["The slip by 1/3[1 1 -2 0] on (0 0 0 1) in C40 crystals", "Slip in C40 TiSi2"], "definition": "It's the generalised stacking-fault energy: the excess over the perfect crystal, for each unit of area, as the crystal above a plane slips on that below. Its highest value is the unstable fault energy, and isn't a dislocation's Peierls barrier. On the straight path the atoms and the cell relax only along the normal. Its second half mirrors its first. On the free path they also relax sideways, at right angles to the vector. No atom relaxes along the vector, and the plane keeps its smallest cell, so a lower route may exist. This slip was chosen for its wide gap and short vector, and needn't be one that the crystal uses. Where the plane has unlike gaps between its layers of atoms, the curve is for one of them, which the structure shows.", "method": "r²SCAN, with plane waves and PAW, in a leaning periodic cell of 27 atoms with no vacuum, and one slip plane in its 20 Å. The learned potential PET-MAD mapped 187 shifts, up to 1.6 Å to either side of the straight path. Its lowest route gave the free path's starts. The plane waves faded out smoothly about a cutoff of 360 eV, with Gaussian smearing of 0.2 eV, and energies are taken to zero width. It was relaxed on 7×7×2 k-points, and its energy is on 12×12×3. The DFT code's search for lower electronic states ran on each final structure, and included magnetic ones. PBEsol, RPBE and LDA repeated the highest points as single points on r²SCAN's structures, at 330, 330 and 330 eV. The structures were scaled by 0.996 for PBEsol, 1.011 for RPBE and 0.989 for LDA, which brings the pure host to that functional's own volume. There is no spin–orbit coupling, and no vibration or temperature. Neighbours are listed out to 3.11 Å, or to 1.22 times the nearest one's distance if that is more.", "known_errors": "The energy of slip hasn't been checked against measurements. Cells half as long again moved six curves' tops by 0.3% on average. A search on a wider grid, with about four times the points, found no lower unbroken path for any of 20 curves drawn at random.", "geometry_r2SCAN": {"vector_in_the_printed_cells_ang": [-4.706, 0.0, 0.0], "its_length_ang": 4.706, "gap_between_the_atomic_planes_ang": 2.186}, "straight_path": {"highest_energy_mJ_per_m2": {"r2SCAN": 1498, "PBEsol": 1478, "RPBE": 1356, "LDA": 1496}, "agreement": "The methods agree on the sign. They span 142, or 10% of their mean size.", "its_share_of_the_vector": 0.28, "steepest_slope_r2SCAN_GPa": 19.53, "curve_r2SCAN": {"share_of_the_vector": [0.062, 0.125, 0.188, 0.25, 0.28, 0.312, 0.375, 0.438, 0.5], "energy_mJ_per_m2": [255, 801, 1269, 1473, 1498, 1466, 1207, 828, 628], "restoring_stress_GPa": [15.74, 18.98, 11.6, 3.36, -0.19, -4.77, -12.3, -12.07, 0.0], "expansion_along_the_normal_ang": [0.03, 0.1, 0.16, 0.18, 0.17, 0.16, 0.1, 0.01, -0.04], "shortest_distance_across_the_plane_ang": ["Si–Si 2.44", "Si–Si 2.41", "Si–Si 2.43", "Si–Si 2.44", "Si–Si 2.43", "Si–Si 2.42", "Si–Si 2.40", "Si–Si 2.43", "Si–Ti 2.55"]}, "at_the_highest_point_r2SCAN": {"on_the_coarser_mesh_mJ_per_m2": 1490, "nearest_inequivalent_atoms": [{"element": "Si", "height_ang": -1.21, "neighbours_ang": "1 Si at 2.439, 1 Ti at 2.460, 1 Ti at 2.515, 1 Si at 2.639, 2 Ti at 2.703, 2 Si at 2.765, 1 Ti at 2.765, 1 Si at 3.063", "bader_charge_e": -0.8}, {"element": "Si", "height_ang": -1.05, "neighbours_ang": "1 Si at 2.434, 1 Si at 2.572, 1 Ti at 2.598, 1 Si at 2.639, 2 Ti at 2.697, 1 Ti at 2.759, 2 Si at 2.765", "bader_charge_e": -0.49}, {"element": "Ti", "height_ang": -1.02, "neighbours_ang": "1 Si at 2.554, 1 Si at 2.625, 1 Si at 2.632, 2 Si at 2.697, 2 Si at 2.703, 1 Si at 2.759, 1 Si at 2.765, 1 Ti at 3.029", "bader_charge_e": 1.24}, {"element": "Ti", "height_ang": 1.21, "neighbours_ang": "1 Si at 2.515, 1 Si at 2.659, 1 Si at 2.673, 2 Si at 2.698, 2 Si at 2.705, 1 Si at 2.760, 1 Si at 2.767, 1 Ti at 3.029", "bader_charge_e": 1.24}, {"element": "Si", "height_ang": 1.29, "neighbours_ang": "1 Si at 2.434, 1 Si at 2.561, 1 Ti at 2.609, 1 Si at 2.637, 2 Ti at 2.698, 1 Ti at 2.760, 2 Si at 2.763", "bader_charge_e": -0.56}, {"element": "Si", "height_ang": 1.42, "neighbours_ang": "1 Si at 2.462, 1 Ti at 2.498, 1 Ti at 2.554, 1 Si at 2.637, 2 Ti at 2.705, 2 Si at 2.763, 1 Ti at 2.767, 1 Si at 3.076", "bader_charge_e": -0.81}], "cell_ang": [[4.706, 0.0, 0.0], [2.353, 4.076, 0.0], [-1.318, 0.0, 19.85]], "atoms_ang": ["Ti 2.353 0.000 1.049", "Si 4.706 1.317 1.042", "Si 2.353 2.759 1.031", "Ti 1.177 2.038 3.229", "Si 3.494 3.417 3.213", "Si 3.566 0.659 3.221", "Ti 3.530 2.038 5.454", "Si 5.919 3.417 5.431", "Si 1.141 0.659 5.266", "Ti 1.035 0.000 7.691", "Si 3.389 1.317 7.900", "Si 5.742 2.759 7.768", "Ti 4.565 2.038 9.983", "Si 2.176 3.417 9.964", "Si 2.248 0.659 9.980", "Ti 2.212 2.038 12.144", "Si 4.601 3.417 12.165", "Si -0.177 0.659 12.155", "Ti 1.035 0.000 14.337", "Si 3.389 1.317 14.336", "Si 1.035 2.759 14.337", "Ti 4.565 2.038 16.521", "Si 2.176 3.417 16.523", "Si 2.248 0.659 16.521", "Ti 2.212 2.038 18.709", "Si 4.601 3.417 18.706", "Si -0.177 0.659 18.706"]}}, "free_path": {"highest_energy_mJ_per_m2": {"r2SCAN": 1327, "PBEsol": 1291, "RPBE": 1212, "LDA": 1307}, "agreement": "The methods agree on the sign. They span 115, or 9% of their mean size.", "its_share_of_the_vector": 0.28, "curve_r2SCAN": {"share_of_the_vector": [0.062, 0.125, 0.188, 0.25, 0.28, 0.312, 0.375, 0.438, 0.5, 0.562, 0.625, 0.688, 0.75, 0.812, 0.875, 0.938], "energy_mJ_per_m2": [212, 704, 1097, 1301, 1327, 1301, 1110, 781, 619, 781, 1110, 1301, 1301, 1097, 704, 212], "restoring_stress_GPa": [13.51, 17.6, 9.82, 3.6, -0.09, -3.5, -10.7, -10.09, 0.0, 10.1, 10.68, 3.5, -3.59, -9.81, -17.59, -13.51], "expansion_along_the_normal_ang": [0.01, 0.04, 0.03, 0.04, 0.04, 0.03, 0.03, -0.02, -0.04, -0.02, 0.03, 0.03, 0.04, 0.03, 0.04, 0.01], "move_to_the_side_ang": [0.14, 0.25, 0.42, 0.45, 0.46, 0.46, 0.3, 0.16, 0.0, -0.16, -0.29, -0.46, -0.46, -0.42, -0.25, -0.14], "shortest_distance_across_the_plane_ang": ["Si–Si 2.47", "Si–Si 2.45", "Si–Si 2.44", "Si–Si 2.44", "Si–Si 2.44", "Si–Si 2.45", "Si–Si 2.45", "Si–Si 2.47", "Si–Ti 2.54", "Si–Si 2.47", "Si–Si 2.45", "Si–Si 2.45", "Si–Si 2.44", "Si–Si 2.44", "Si–Si 2.45", "Si–Si 2.47"]}, "at_the_highest_point_r2SCAN": {"on_the_coarser_mesh_mJ_per_m2": 1325, "nearest_inequivalent_atoms": [{"element": "Si", "height_ang": -1.16, "neighbours_ang": "1 Si at 2.473, 1 Ti at 2.478, 1 Ti at 2.562, 1 Si at 2.604, 2 Ti at 2.697, 1 Si at 2.731, 1 Ti at 2.761, 1 Si at 2.787, 1 Si at 2.856, 1 Si at 3.101", "bader_charge_e": -0.72}, {"element": "Ti", "height_ang": -1.07, "neighbours_ang": "1 Si at 2.555, 1 Si at 2.577, 1 Si at 2.597, 1 Si at 2.618, 2 Si at 2.697, 1 Si at 2.745, 1 Ti at 2.753, 1 Si at 2.761, 1 Si at 2.806", "bader_charge_e": 1.2}, {"element": "Si", "height_ang": -0.91, "neighbours_ang": "1 Si at 2.445, 1 Si at 2.604, 1 Ti at 2.618, 1 Si at 2.680, 1 Ti at 2.685, 1 Si at 2.709, 1 Si at 2.731, 1 Ti at 2.745, 1 Ti at 2.806, 1 Si at 2.856, 1 Ti at 3.008", "bader_charge_e": -0.46}, {"element": "Si", "height_ang": 1.15, "neighbours_ang": "1 Si at 2.445, 1 Ti at 2.608, 1 Ti at 2.635, 1 Si at 2.636, 2 Si at 2.656, 2 Ti at 2.759, 1 Si at 2.787, 1 Si at 2.856", "bader_charge_e": -0.57}, {"element": "Ti", "height_ang": 1.16, "neighbours_ang": "1 Si at 2.562, 2 Si at 2.617, 1 Si at 2.635, 1 Si at 2.668, 2 Si at 2.748, 1 Ti at 2.753, 2 Si at 2.759, 1 Si at 3.008", "bader_charge_e": 1.2}, {"element": "Si", "height_ang": 1.3, "neighbours_ang": "1 Ti at 2.491, 1 Si at 2.509, 1 Ti at 2.597, 2 Si at 2.656, 1 Ti at 2.668, 1 Si at 2.709, 2 Ti at 2.748, 1 Si at 2.856", "bader_charge_e": -0.75}], "cell_ang": [[4.706, 0.0, 0.0], [2.353, 4.076, 0.0], [-1.318, -0.459, 19.715]], "atoms_ang": ["Ti 2.353 0.004 1.152", "Si 4.706 1.317 1.158", "Si 2.353 2.756 1.144", "Ti 1.177 2.056 3.371", "Si 3.494 3.390 3.309", "Si 3.566 0.696 3.300", "Ti 3.530 2.015 5.489", "Si 5.919 3.479 5.648", "Si 1.141 0.634 5.400", "Ti 3.389 3.624 7.719", "Si 3.389 0.960 7.858", "Si 1.035 2.184 7.714", "Ti 4.565 1.585 9.962", "Si 2.176 2.988 9.950", "Si 2.248 0.173 9.949", "Ti 2.212 1.582 12.112", "Si 4.601 2.952 12.147", "Si -0.177 0.202 12.134", "Ti 3.389 3.618 14.314", "Si 3.389 0.860 14.310", "Si 1.035 2.299 14.310", "Ti 4.565 1.580 16.494", "Si 2.176 2.958 16.497", "Si 2.248 0.202 16.498", "Ti 2.212 1.581 18.687", "Si 4.601 2.962 18.678", "Si -0.177 0.198 18.676"]}}, "perfect_crystal_r2SCAN": {"space_group": "P6_222 (180)", "unstrained_cell_to_which_the_indices_refer": {"a_ang": 4.706, "b_ang": 4.706, "c_ang": 6.559, "alpha": 90.0, "beta": 90.0, "gamma": 120.0}, "bulk_modulus_at_fixed_shape_and_sites_GPa": 152, "atoms": [{"element": "Ti", "neighbours_ang": "4 Si at 2.585, 4 Si at 2.697, 2 Si at 2.759", "bader_charge_e": 1.26}, {"element": "Si", "neighbours_ang": "2 Si at 2.552, 2 Ti at 2.585, 1 Si at 2.634, 2 Ti at 2.697, 1 Ti at 2.759, 2 Si at 2.760", "bader_charge_e": -0.63}]}, "run_times": ["r²SCAN relaxation of the perfect crystal, in the DFT code (9 atoms): 48 s on 8 vCPUs (AMD EPYC).", "a search of paths of slip on the learned potential PET-MAD (18 atoms): 53 s on 16 vCPUs (AMD EPYC).", "r²SCAN single points of the perfect crystal, in the DFT code (27 atoms): 64 s on 8 vCPUs (AMD EPYC).", "r²SCAN relaxations and single points along a slip, in the DFT code, 26 runs (27 atoms): 146 to 472 s each on 16 vCPUs (AMD EPYC).", "PBEsol search for the perfect crystal's volume, in the DFT code (9 atoms): 11 s on 8 vCPUs (AMD EPYC).", "PBEsol single points on r²SCAN's structures, in the DFT code (27 atoms): 186 s on 16 vCPUs (AMD EPYC).", "RPBE search for the perfect crystal's volume, in the DFT code (9 atoms): 18 s on 8 vCPUs (AMD EPYC).", "RPBE single points on r²SCAN's structures, in the DFT code (27 atoms): 159 s on 16 vCPUs (AMD EPYC).", "LDA search for the perfect crystal's volume, in the DFT code (9 atoms): 11 s on 8 vCPUs (AMD EPYC).", "LDA single points on r²SCAN's structures, in the DFT code (27 atoms): 136 s on 16 vCPUs (AMD EPYC)."]}